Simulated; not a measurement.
{"series": "Thermal ALD on tetragonal MoSi₂(112) from MoOCl4", "what_changes": "the co-reactant", "about": "These values are gathered from the members' own records, and the series may have further members that aren't given here. A pair of members is compared in the methods that have both. The methods disagree on it if two put it in opposite orders, each by more than any stated margin, and it's otherwise too close to tell if one is within that margin. Signs are counted likewise. A percentage is null where the mean size is within the margin. Agreement between methods doesn't show that they're right.", "quantities": [{"quantity": "the width of the film's window of self-limited growth up to 400 °C, in K (25 for each temperature in it)", "methods_and_checks": ["Our own mean-field simulations of thermal ALD on one face of the film, every 25 °C from 50 to 650 °C, with rate constants from plane-wave DFT: rev-vdW-DF2's structures and vibrations, and each functional's single points. Doses are 10 Pa of the precursor for 2 s and 100 Pa of each co-reactant for 10 s. optB88-vdW is close kin to rev-vdW-DF2, and RPBE has no dispersion, which can give a molecule a false barrier to landing. The model has only the film's own surface and buries free carbon only where a quantity says so, so it can miss the decomposition that ends a real window. It assumes that by-products never return, so that an uphill cycle can run, that a dose of Si or B limits itself, and that just one layer of a compound film can react in a cycle, and mixes freely. It also assumes that H and a co-reactant's own species don't crowd the precursor's, though in DFT's layers they do. Many windows rest on that, so a note gives rev-vdW-DF2's value with shared crowding where it differs. Each cycle has its own list of steps, whose choice can change a carbon-bearing precursor's growth hundreds of times, and decide whether there is any. A full layer can jam, since a step's products need their whole size in it, which can give a false lack of growth. Growth can be very sensitive to those sizes: making one residue 7% smaller cut one cycle's a hundredfold, and giving fragments that differ only in H their own sizes, in place of one, moved some onsets by over 200 K, in several functionals alike. Growth counts as the film's where it's near its composition, the precursor doesn't go on depositing with its residues, and no one foreign solid stays favoured, with over one atom a nm² of its foreign elements on the face, through all the doses (in unlimited growth, the precursor's) of the last cycle, or of most of the last ones where they swing. One usually is after some dose, so a real film may be impure. Growth doesn't count as self-limited where a longer dose of the precursor, or of a co-reactant with Al or Zn, was found to raise the deposit steeply, to several layers. All four functionals put every checked deposition from a halide, a carbonyl or RuO4 too far uphill, by about half of its enthalpy's mean size, so a lack of growth, or etching, may be false even where they agree. This model missed our pass mark against published processes (70% of each outcome right, and temperatures within 50 K, better than guessing their median and 75% in order). So did an earlier version, whose cases guided its changes. It ran at its own doses, on flat faces, and is fitted to no case, but wasn't built blind to any. Growth counted, self-limited or not, at any temperature that the paper tried, unless one foreign solid stayed favoured. The figures are rev-vdW-DF2's. Its new cases are too few for a pass. Of 6 processes that grew the metal, it grew it in 3, but all of those are just old cases with one more dose. In 6 that grew an oxide or a nitride, it grew no metal, but nothing else either. For 7 precursors, its temperatures of decomposition were a mean 219 K from the published ones (42% of the absolute temperature; +162 K with its sign), or 120 K (23%; +40 K) if their carbon can become graphite, against 85 K for guessing their median. Many of the published ones are only upper bounds, and one is disputed. On the old cases, which are no test of the changes, it grew the metal in 19 of the 24 that did (RPBE in 4, and rev-vdW-DF2 in 2 if every adsorbate crowds every other), and wrongly in 3 of the 11 that didn't. It was off by 78 K (16%; +58 K) in 18 lowest reported temperatures of growth, against 47 K for guessing, and by 267 K (50%; +255 K) in 8 of decomposition, or 126 K (24%; +37 K) with graphite, against 86 K. Temperatures outside 50 to 650 °C count as those ends, and without graphite 9 of the 15 precursors didn't decompose below 650 °C. Most of the processes that grew the metal burn the ligands of Ru, Rh or Ir, and none confirms the model's growth from a chloride, or of a silicide or an aluminide. The model also missed our pass mark on published processes for Co, Cu, Ni, Pt, W and four nitrides, with no silicide or aluminide among them. They were listed beforehand, but the model was then changed after runs on closely related cycles, and a few weren't calculated. In rev-vdW-DF2 it grew the metal in 13 of 15 that did (7 if every adsorbate crowds every other, and 4 in RPBE), though two of those were only a Cu precursor's own decomposition. The count stayed at 13 until more of nitrogen's steps were added, which made it 14, but that came after these results had been seen, so the gain is no test. It grew the metal in just 2 of 12 more that had been set aside as poorer tests. It grew a conducting nitride in 2 of 10 that did, and only from 450 °C. Of 28 that gave an oxide, another nitride or nothing, it wrongly grew the conductor in 11 (4 with that crowding), and nothing in 14. With O₂ or O₃ as the only co-reactant, all 12 processes of Co, Cu, Ni and W really gave oxides, but it gave the metal in 7. It was off by a mean 122 K (23% of the absolute temperature; +89 K with its sign) in 11 lowest reported temperatures of growth, most of all on the nitrides, against 79 K for guessing their median. In 11 temperatures of decomposition, many only bounds and none on Cu or Ni, it was off by 264 K (51%; +264 K), or 135 K (26%; +84 K) with graphite, against 66 K. Those figures count as 650 °C the 2 that didn't grow below that, and the 7 that didn't decompose (1 with graphite)."], "members": [{"member": "Si2Cl6 and then H2", "note": "SiO leaves as fast as its vapour pressure in the model allows at 575 to 650 °C in rev-vdW-DF2; 575 to 650 °C in optB88-vdW. That rate is an upper bound, and the pressure can be several powers of ten off, so any etching, onset or end of growth there is unsure. Up to 400 °C the film is etched as MoOCl3 in only some functionals (175 to 400 °C in RPBE), so that may be their error. Near or below the simulated amounts of Cl* and O*, DFT's layers rebuild the face or react, so their saturation is unsure, and a real face may go on reacting.", "rev-vdW-DF2": 0.0, "r²SCAN+rVV10": 0.0, "optB88-vdW": 0.0, "RPBE": 0.0}, {"member": "Si2H6", "note": "SiO leaves as fast as its vapour pressure in the model allows at 550 to 650 °C in rev-vdW-DF2; 550 to 650 °C in optB88-vdW; 450 °C in RPBE. That rate is an upper bound, and the pressure can be several powers of ten off, so any etching, onset or end of growth there is unsure. Up to 400 °C the film is etched as MoOCl3 in only some functionals (175 to 400 °C in RPBE), so that may be their error. Near or below the simulated amounts of Cl* and O*, DFT's layers rebuild the face or react, so their saturation is unsure, and a real face may go on reacting.", "rev-vdW-DF2": 0.0, "r²SCAN+rVV10": 0.0, "optB88-vdW": 0.0, "RPBE": 0.0}, {"member": "Si3H8", "note": "SiO leaves as fast as its vapour pressure in the model allows at 550 to 650 °C in rev-vdW-DF2; 550 to 650 °C in optB88-vdW. That rate is an upper bound, and the pressure can be several powers of ten off, so any etching, onset or end of growth there is unsure. Up to 400 °C the film is etched as MoOCl3 in only some functionals (175 to 400 °C in RPBE), so that may be their error. Near or below the simulated amounts of Cl* and O*, DFT's layers rebuild the face or react, so their saturation is unsure, and a real face may go on reacting.", "rev-vdW-DF2": 0.0, "r²SCAN+rVV10": 0.0, "optB88-vdW": 0.0, "RPBE": 0.0}, {"member": "SiCl4 and then H2", "note": "SiO leaves as fast as its vapour pressure in the model allows at 550 to 650 °C in rev-vdW-DF2; 550 to 650 °C in optB88-vdW. That rate is an upper bound, and the pressure can be several powers of ten off, so any etching, onset or end of growth there is unsure. Up to 400 °C the film is etched as MoOCl3 in only some functionals (175 to 400 °C in RPBE), so that may be their error. Near or below the simulated amounts of Cl* and O*, DFT's layers rebuild the face or react, so their saturation is unsure, and a real face may go on reacting.", "rev-vdW-DF2": 0.0, "r²SCAN+rVV10": 0.0, "optB88-vdW": 0.0, "RPBE": 0.0}, {"member": "SiH2I2", "note": "SiO leaves as fast as its vapour pressure in the model allows at 550 to 650 °C in rev-vdW-DF2; 550 to 650 °C in optB88-vdW. That rate is an upper bound, and the pressure can be several powers of ten off, so any etching, onset or end of growth there is unsure. Up to 400 °C the film is etched as MoOCl3 in only some functionals (175 to 400 °C in RPBE), so that may be their error. Near or below the simulated amounts of Cl* and O*, DFT's layers rebuild the face or react, so their saturation is unsure, and a real face may go on reacting.", "rev-vdW-DF2": 0.0, "r²SCAN+rVV10": 0.0, "optB88-vdW": 0.0, "RPBE": 0.0}, {"member": "SiH3CH3", "note": "SiO leaves as fast as its vapour pressure in the model allows at 550 to 650 °C in rev-vdW-DF2; 550 to 650 °C in optB88-vdW; 425 to 450 °C in RPBE. That rate is an upper bound, and the pressure can be several powers of ten off, so any etching, onset or end of growth there is unsure. At 350 °C in rev-vdW-DF2 the cycles don't settle, but swing, and their mean is given. Such swings need the model's uniform layer, and may not be real. Up to 400 °C the film is etched as MoOCl3 in only some functionals (175 to 400 °C in RPBE), so that may be their error. Near or below the simulated amounts of Cl* and O*, DFT's layers rebuild the face or react, so their saturation is unsure, and a real face may go on reacting.", "rev-vdW-DF2": 0.0, "r²SCAN+rVV10": 0.0, "optB88-vdW": 0.0, "RPBE": 0.0}, {"member": "SiH3Cl", "note": "SiO leaves as fast as its vapour pressure in the model allows at 550 to 650 °C in rev-vdW-DF2; 550 to 650 °C in optB88-vdW; 425 to 475 °C in RPBE. That rate is an upper bound, and the pressure can be several powers of ten off, so any etching, onset or end of growth there is unsure. Up to 400 °C the film is etched as MoOCl3 in only some functionals (175 to 400 °C in RPBE), so that may be their error. Near or below the simulated amounts of Cl*, O* and Si*, DFT's layers rebuild the face or react, so their saturation is unsure, and a real face may go on reacting.", "rev-vdW-DF2": 0.0, "r²SCAN+rVV10": 0.0, "optB88-vdW": 0.0, "RPBE": 0.0}, {"member": "SiH3N(CH3)2", "note": "SiO leaves as fast as its vapour pressure in the model allows at 550 to 650 °C in rev-vdW-DF2; 550 to 650 °C in optB88-vdW. That rate is an upper bound, and the pressure can be several powers of ten off, so any etching, onset or end of growth there is unsure. Up to 400 °C the film is etched as MoOCl3 in only some functionals (175 to 400 °C in RPBE), so that may be their error. Near or below the simulated amounts of Cl* and O*, DFT's layers rebuild the face or react, so their saturation is unsure, and a real face may go on reacting.", "rev-vdW-DF2": 0.0, "r²SCAN+rVV10": 0.0, "optB88-vdW": 0.0, "RPBE": 0.0}, {"member": "SiH4", "note": "SiO leaves as fast as its vapour pressure in the model allows at 550 to 650 °C in rev-vdW-DF2; 550 to 650 °C in optB88-vdW; 425 to 475 °C in RPBE. That rate is an upper bound, and the pressure can be several powers of ten off, so any etching, onset or end of growth there is unsure. Up to 400 °C the film is etched as MoOCl3 in only some functionals (175 to 400 °C in RPBE), so that may be their error. Near or below the simulated amounts of Cl* and O*, DFT's layers rebuild the face or react, so their saturation is unsure, and a real face may go on reacting.", "rev-vdW-DF2": 0.0, "r²SCAN+rVV10": 0.0, "optB88-vdW": 0.0, "RPBE": 0.0}, {"member": "SiH4 and then H2", "note": "SiO leaves as fast as its vapour pressure in the model allows at 550 to 650 °C in rev-vdW-DF2; 550 to 650 °C in optB88-vdW; 425 to 475 °C in RPBE. That rate is an upper bound, and the pressure can be several powers of ten off, so any etching, onset or end of growth there is unsure. Up to 400 °C the film is etched as MoOCl3 in only some functionals (175 to 400 °C in RPBE), so that may be their error. Near or below the simulated amounts of Cl*, O* and Si*, DFT's layers rebuild the face or react, so their saturation is unsure, and a real face may go on reacting.", "rev-vdW-DF2": 0.0, "r²SCAN+rVV10": 0.0, "optB88-vdW": 0.0, "RPBE": 0.0}, {"member": "SiHCl3 and then H2", "note": "SiO leaves as fast as its vapour pressure in the model allows at 575 to 650 °C in rev-vdW-DF2; 575 to 650 °C in optB88-vdW. That rate is an upper bound, and the pressure can be several powers of ten off, so any etching, onset or end of growth there is unsure. Up to 400 °C the film is etched as MoOCl3 in only some functionals (175 to 400 °C in RPBE), so that may be their error. Near or below the simulated amounts of Cl* and O*, DFT's layers rebuild the face or react, so their saturation is unsure, and a real face may go on reacting.", "rev-vdW-DF2": 0.0, "r²SCAN+rVV10": 0.0, "optB88-vdW": 0.0, "RPBE": 0.0}], "agreement": {"margin": 25.0, "all methods but RPBE": {"on_each_member's_sign": {"agree": 0, "disagree": 0, "too_close_to_tell": 11}, "on_each_pair's_order": {"agree": 0, "disagree": 0, "too_close_to_tell": 55}}, "all methods": {"on_each_member's_sign": {"agree": 0, "disagree": 0, "too_close_to_tell": 11}, "on_each_pair's_order": {"agree": 0, "disagree": 0, "too_close_to_tell": 55}}, "r²SCAN+rVV10 against rev-vdW-DF2": {"on_each_member's_sign": {"agree": 0, "disagree": 0, "too_close_to_tell": 11}, "on_each_pair's_order": {"agree": 0, "disagree": 0, "too_close_to_tell": 55}, "mean_difference": 0.0, "mean_absolute_difference_as_percent_of_the_mean_size": null, "mean_absolute_difference_in_changes_between_members_as_percent_of_their_mean_size": null}, "optB88-vdW against rev-vdW-DF2": {"on_each_member's_sign": {"agree": 0, "disagree": 0, "too_close_to_tell": 11}, "on_each_pair's_order": {"agree": 0, "disagree": 0, "too_close_to_tell": 55}, "mean_difference": 0.0, "mean_absolute_difference_as_percent_of_the_mean_size": null, "mean_absolute_difference_in_changes_between_members_as_percent_of_their_mean_size": null}, "RPBE against rev-vdW-DF2": {"on_each_member's_sign": {"agree": 0, "disagree": 0, "too_close_to_tell": 11}, "on_each_pair's_order": {"agree": 0, "disagree": 0, "too_close_to_tell": 55}, "mean_difference": 0.0, "mean_absolute_difference_as_percent_of_the_mean_size": null, "mean_absolute_difference_in_changes_between_members_as_percent_of_their_mean_size": null}}}]}